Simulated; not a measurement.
{"formula": "Ca2Ta2O7", "space_group": "Cmc2_1", "property": "surface energy and band edges", "of": {"face": "(0 4 1)", "terminations": ["CaO, with O at 0.34 Å beneath it as cut", "Ca, with Ca at 0.10 Å and O at 0.22 Å beneath it as cut"]}, "method": {"name": "r²SCAN on a slab", "program": "dft"}, "notes": ["The slab's two sides differ, so its energy and stress are their means, and any pair of numbers is in the order of the terminations.", "The slab is bare and stoichiometric. A learned potential (PET-OMat) chose its cut.", "The values leave out spin–orbit coupling.", "The remaining notes are on the crystal's structure and ground state.", "In a wide-gap oxide of Ti, V, Nb, Ta, Mo or W, the gap in r²SCAN is typically 0 to 15% below the measured edge of absorption, by our tests."], "caution": "Some of these results are doubtful; see the notes after them.", "structure": {"cell": {"a": 3.902, "b": 26.639, "c": 5.546}, "sites": [["Ca", "4a", 0, 0.0557, 0], ["Ca", "4a", 0, 0.2164, 0.4353], ["Ta", "4a", 0, 0.34, 0.4627], ["Ta", "4a", 0, 0.4458, 0.9771], ["O", "4a", 0, 0.0443, 0.4724], ["O", "4a", 0, 0.148, 0.9757], ["O", "4a", 0, 0.2864, 0.6836], ["O", "4a", 0, 0.2981, 0.194], ["O", "4a", 0, 0.3906, 0.766], ["O", "4a", 0, 0.4104, 0.2812], ["O", "4a", 0, 0.488, 0.6679]], "relaxed_in": "r²SCAN", "starting_structure": "a guess, made by putting other elements into another crystal's structure, and relaxing or resizing it with learned potentials", "slab": {"atoms": 110, "thickness_A": 21.3, "surface_cell": {"a": 3.9, "b": 17.44, "gamma": 96.4}}}, "values": {"mean_surface_energy_J_per_m2": null, "ionisation_energy_eV": null, "electron_affinity_eV": null}, "ground_state": {"method": "r²SCAN", "program": "dft", "energy_above_hull_meV_per_atom": 20, "magnetic_order": "none"}, "notes_on_the_results": {"notes": ["As cut, the slab has an electric field inside, from a polar cut or from charge that passes between its sides, and it wasn't relaxed. Another termination of this face needn't have one. Such a field tilts a slab's levels, and makes its energy depend on its thickness. So its figures are unreliable, and none is given as a value.", "The cut breaks 17.7 Ca–O (2.40 to 2.94 Å) and 4.4 Ta–O (2.05 to 2.16 Å) bonds per nm², besides 1.5 Ca–O (3.13 Å) contacts, for the two new faces together.", "The remaining notes are on the crystal's structure and ground state.", "The crystal lies 20 meV per atom above another structure of this formula, one built by analogy with a form of Ca₂Nb₂O₇, in space group P2_1."], "on_the_method": {"known_error": "None applies, since it gives no value."}}, "run_times": {"this_property": ["The learned potential PET-OMat, first guess at the structure, which DFT may not use (22 atoms): 17 s on 4 vCPUs (AMD EPYC).", "The learned potential PET-OMat, screening and relaxations of candidate slabs, 6 runs: from 8 s (at most 128 atoms) to 13 min (at most 128 atoms, 12 faces) on 16 vCPUs (AMD EPYC), summing to 24 min.", "r²SCAN relaxation in a fixed cell, 8 runs (cell with vacuum): from 10 s (22 atoms, 15 k-points, 7 steps) to 2.2 min (198 atoms, 3 k-points, 9 steps) on 16 vCPUs (AMD EPYC), summing to 7.3 min.", "r²SCAN single point, 6 runs (22 atoms): from 21 s (48 k-points) to 76 s (52 k-points) on 4 vCPUs, summing to 3.3 min.", "r²SCAN single point, 11 runs: from 14 s (66 atoms, 3 k-points, cell with vacuum) to 11 min (110 atoms, 56 k-points, cell with vacuum) on 16 vCPUs (AMD EPYC), summing to 20 min.", "r²SCAN single point with band energies, 4 runs (cell with vacuum): from 64 s (44 atoms, 24 k-points, bands at 33 k-points) to 6.1 min (198 atoms, 4 k-points, bands at 13 k-points) on 16 vCPUs (AMD EPYC), summing to 12 min.", "r²SCAN single point with band energies (22 atoms, 36 k-points, bands at 1 k-point): 13 s on 4 vCPUs (AMD EPYC).", "HSE06 single point with band energies (22 atoms, 36 k-points, bands at 2 k-points): 33 s on 16 vCPUs (AMD EPYC).", "HSE06 single point, 2 runs (cell with vacuum): 26 s (22 atoms, 12 k-points) and 88 s (66 atoms, 3 k-points) on 16 vCPUs (AMD EPYC).", "Together these used 18 vCPU-hours.", "These runs were for 5 cuts of its faces together."]}}